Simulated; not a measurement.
{"title": "Ordered monolayers of R–SH (R = 12,12,12-trifluorododecyl) on bare rutile TiO₂(110)", "method": "Plane-wave PAW DFT in VASP 6.6.1, at 0 K with no vibrations. rev-vdW-DF2 relaxed the structures, and r²SCAN+rVV10, optB88-vdW and BEEF-vdW are single points on those. The three vdW-DFs use VASP's recommended PAW datasets at 500 eV, and r²SCAN+rVV10 harder ones at 600 eV. The single points have real-space projectors, a dipole correction and on a metal a finer mesh of k-points than the relaxations. Smearing is Gaussian, of 0.15 eV on a metal and otherwise 0.03, and energies are extrapolated to none. At each density, rigid molecules with extended chains were packed from random starts, the learned potential PET-MAD-S with D3 relaxed and varied the best of those, and DFT relaxed the lowest few. The free molecule is the lowest of up to four conformers, with its chain extended. A second search on the potential began from the lowest arrangements of the heads and their protons that it had found with ethyl tails. Where a layer seemed to lie too high it had a further start, which was built from a like layer with another tail or on a like face, or came from a longer search on the potential.", "known_errors": "This kind of calculation missed our marks against measured monolayers, each of which was compared at its measured density, or else at the one with the lowest energy per molecule. For 33 layers the change of work function was off by 0.5 to 0.6 eV (69 to 87%, by the functional), mostly too negative, which is about as poor as guessing one value. Only 8 of those were measured from a clean face, and there rev-vdW-DF2 was off by 0.4 eV (56%). The tilts of 22 were off by 23° (109%), mostly too large. The thicknesses of 13 were off by 18%, and the densities of 18 by 19%, both mostly too small. The energies are unchecked. A second, harder search of 55 random layers found a packing over 0.1 eV lower for 3 of them, by up to 0.3 eV (16%). It moved their changes of work function, which depend strongly on the packing, by about 0.14 eV (12%) on average, and by up to 1.6 eV. Finer k-points moved 16 layers' energies by at most 0.02 eV (0.3% on average). The layer is a perfect crystal with at most three molecules in its cell, on a flat face. So small a cell can space the heads unevenly, which overstates a layer's crowding. A real layer has disordered chains, domains and pinholes, and may rebuild the face, as thiolates do on Cu, Ag and Au by binding adatoms. The search started from the stated form of the head, with acidic protons free to move, so another form may be lower. No barrier to forming the layer, or to its falling apart, was calculated. The energies leave out the entropy that a gas loses on binding, and any solvent, so they don't by themselves say which density forms. ", "face": {"name": "bare rutile TiO₂(110)", "made": "The slab was cut from the bulk crystal, with 3 trilayers, of which the lowest is held. Its back has split water, which stands in for the crystal below. It keeps the lattice constants of r²SCAN+rVV10, and was relaxed again in each layer's own cell.", "caveat": "Binding on this face swings with the number of layers. On the bare slab, split water is bound about 0.1 eV (8%) more strongly than the mean for six and seven layers, and NH₃ within 2% of it. The slab's highest filled level lies in its lower half, about 0.3 eV inside the upper half's gap."}, "molecule": {"formula": "C₁₂H₂₃F₃S", "smiles": "SCCCCCCCCCCCC(F)(F)F", "R": "12,12,12-trifluorododecyl"}, "equation": "R–SH → RS* + H*", "notation": "* marks what is on the face, and a negative energy is downhill from the clean face and the gas. The H* is on one of the face's anions. A tilt is from the face's normal, and the thickness runs from the clean face's highest atom to each molecule's highest, both other than H, and is averaged over the cell's molecules. The change of work function is that of the vacuum level over the face, against that under the slab. It leaves out band bending.", "layers": [{"molecules_per_nm²": 3.92, "area_per_molecule_Å²": 25.5, "molecules_in_the_cell": 3, "k_points": "2×3", "energy_of_the_equation_per_molecule_eV": {"rev-vdW-DF2": -1.63, "r²SCAN+rVV10": -1.73, "optB88-vdW": -2.11, "BEEF-vdW": -1.16}, "energy_per_area_in_rev-vdW-DF2_eV_per_nm²": -6.4, "change_of_work_function_eV": {"rev-vdW-DF2": 1.26, "r²SCAN+rVV10": 1.37, "optB88-vdW": 1.27, "BEEF-vdW": 1.36}, "tilt_of_each_tail_degrees": [43, 45, 46], "thickness_Å": 13.5, "gauche_bonds_within_the_cell's_tails": 0, "each_molecule's_bonds_to_the_face_Å": ["S–Ti 2.42", "S–Ti 2.40", "none"], "packings_relaxed_with_the_potential": 476, "DFT's_other_packings_above_it_eV_per_molecule": [0.0, 0.02, 0.1], "notes_on_the_results": {"doubts": ["Not every molecule has a bond to the face, going by distances.", "Protons moved as it relaxed. In each cell the molecules have given 2 to the face, where by the equation they give 3. The values are of the relaxed structure."]}}, {"molecules_per_nm²": 3.49, "area_per_molecule_Å²": 28.7, "molecules_in_the_cell": 2, "k_points": "2×3", "energy_of_the_equation_per_molecule_eV": {"rev-vdW-DF2": -1.85, "r²SCAN+rVV10": -1.99, "optB88-vdW": -2.35, "BEEF-vdW": -1.31}, "energy_per_area_in_rev-vdW-DF2_eV_per_nm²": -6.4, "change_of_work_function_eV": {"rev-vdW-DF2": 0.43, "r²SCAN+rVV10": 0.45, "optB88-vdW": 0.43, "BEEF-vdW": 0.5}, "tilt_of_each_tail_degrees": [53, 51], "thickness_Å": 11.8, "gauche_bonds_within_the_cell's_tails": 0, "each_molecule's_bonds_to_the_face_Å": ["S–Ti 2.41", "S–Ti 2.79"], "packings_relaxed_with_the_potential": 456, "DFT's_other_packings_above_it_eV_per_molecule": [0.17, 0.18, 0.22], "notes_on_the_results": {"doubts": ["Protons moved as it relaxed. In each cell the molecules have given 1 to the face, where by the equation they give 2. The values are of the relaxed structure."]}}, {"molecules_per_nm²": 2.61, "area_per_molecule_Å²": 38.3, "molecules_in_the_cell": 1, "k_points": "3×3", "energy_of_the_equation_per_molecule_eV": {"rev-vdW-DF2": -1.85, "r²SCAN+rVV10": -2.0, "optB88-vdW": -2.34, "BEEF-vdW": -1.26}, "energy_per_area_in_rev-vdW-DF2_eV_per_nm²": -4.8, "change_of_work_function_eV": {"rev-vdW-DF2": -0.34, "r²SCAN+rVV10": -0.28, "optB88-vdW": -0.34, "BEEF-vdW": -0.27}, "tilt_of_each_tail_degrees": [62], "thickness_Å": 9.2, "gauche_bonds_within_the_cell's_tails": 0, "each_molecule's_bonds_to_the_face_Å": ["S–Ti 2.41"], "packings_relaxed_with_the_potential": 224, "DFT's_other_packings_above_it_eV_per_molecule": [0.0, 0.04]}], "between_the_densities": {"molecules_per_nm²_with_the_lowest_energy_per_molecule": {"rev-vdW-DF2": 3.49, "r²SCAN+rVV10": 2.61, "optB88-vdW": 3.49, "BEEF-vdW": 3.49}, "one_density_is_within_0.05_eV_of_the_lowest_in_every_method": true, "energy_of_each_added_molecule_eV": {"from 2.61 to 3.49 per nm²": {"rev-vdW-DF2": -1.8, "r²SCAN+rVV10": -2.0, "optB88-vdW": -2.4, "BEEF-vdW": -1.4}, "from 3.49 to 3.92 per nm²": {"rev-vdW-DF2": 0.1, "r²SCAN+rVV10": 0.4, "optB88-vdW": -0.2, "BEEF-vdW": 0.0}}, "note": "An added molecule's energy is a small difference between two layers, which magnifies their errors several times."}, "structure_of_one_layer": {"molecules_per_nm²": 3.49, "cell_Å": [[-8.591, 1.743, 0.0], [1.449, -6.973, 0.0], [0.0, 0.0, 48.0]], "atoms_Å": ["O -8.49 1.58 1.39 held", "H -6.45 -4.73 1.00 held", "O -4.30 0.87 2.00 held", "H -3.32 -5.46 1.43 held", "Ti -4.76 -3.49 3.27 held", "Ti -1.66 -5.23 3.27 held", "O -1.94 0.15 3.27 held", "O -2.82 -3.64 3.27 held", "O -4.30 0.87 4.54 held", "O -8.54 1.74 5.32", "Ti -4.27 0.84 6.68", "Ti -3.59 -2.67 6.51", "O -2.39 -4.21 6.58", "O -0.88 -6.27 6.54", "O -8.59 1.73 7.90", "O -4.26 0.82 8.56", "Ti -8.59 1.74 9.76", "Ti -1.56 -5.21 9.89", "O -1.94 0.10 9.96", "O -2.76 -3.63 9.86", "O -4.30 0.91 11.18", "O -4.66 -3.65 1.39 held", "H -4.07 -2.98 1.00 held", "O -0.47 -4.36 2.00 held", "H -0.94 -3.72 1.43 held", "Ti -2.38 -1.74 3.27 held", "Ti 0.72 -3.49 3.27 held", "O -6.70 -3.33 3.27 held", "O -0.44 -1.90 3.27 held", "O -0.47 -4.36 4.54 held", "O -4.75 -3.52 5.32", "Ti -0.44 -4.37 6.62", "Ti -1.15 -0.86 6.42", "O -0.01 -2.47 6.57", "O -7.10 -2.78 6.56", "O -4.73 -3.49 7.89", "O -0.42 -4.40 8.55", "Ti -4.72 -3.54 9.97", "Ti -7.86 -1.76 10.03", "O -6.67 -3.39 10.00", "O -0.46 -1.91 9.95", "O -0.47 -4.39 11.11", "O -2.28 -1.90 1.39 held", "H -1.69 -1.24 1.00 held", "O -6.68 -0.87 2.00 held", "H -7.15 -0.23 1.43 held", "Ti 0.00 0.00 3.27 held", "Ti -5.49 0.00 3.27 held", "O -4.32 -1.59 3.27 held", "O -5.20 -5.38 3.27 held", "O -6.68 -0.87 4.54 held", "O -2.36 -1.77 5.30", "Ti -6.66 -0.89 6.63", "Ti -5.89 -4.36 6.64", "O -6.23 1.01 6.59", "O -4.72 -1.05 6.54", "O -2.36 -1.73 7.82", "O -6.64 -0.91 8.57", "Ti -2.36 -1.77 9.60", "Ti -5.51 -0.10 9.93", "O -4.26 -1.62 10.00", "O -5.21 -5.41 9.95", "O -6.66 -0.88 11.13", "S -4.44 -3.71 12.35", "C -3.19 -2.48 12.87", "C -3.54 -1.88 14.22", "C -4.73 -0.91 14.20", "C -5.03 -0.35 15.59", "C -6.10 0.73 15.61", "C -6.31 1.30 17.02", "C -7.33 2.44 17.10", "C -7.47 2.96 18.53", "C -8.47 4.11 18.70", "C -8.60 4.56 20.15", "C -9.59 5.70 20.33", "C -9.80 6.10 21.77", "F -10.71 7.12 21.88", "F -10.28 5.06 22.52", "F -8.65 6.51 22.37", "H -3.16 -1.66 12.12", "H -2.20 -2.97 12.88", "H -2.65 -1.35 14.60", "H -3.75 -2.70 14.94", "H -4.49 -0.08 13.50", "H -5.62 -1.41 13.78", "H -5.33 -1.18 16.26", "H -4.10 0.06 16.02", "H -7.06 0.33 15.23", "H -5.81 1.55 14.92", "H -6.62 0.49 17.70", "H -5.33 1.66 17.41", "H -7.01 3.27 16.44", "H -8.31 2.10 16.73", "H -7.78 2.13 19.19", "H -6.48 3.29 18.90", "H -9.46 3.80 18.31", "H -8.15 4.97 18.07", "H -8.92 3.70 20.77", "H -7.61 4.86 20.54", "H -9.26 6.61 19.79", "H -10.58 5.43 19.92", "S -0.26 -0.33 12.52", "C -0.27 1.23 13.50", "C -1.55 1.42 14.30", "C -1.50 2.77 15.02", "C -2.64 2.96 16.02", "C -2.58 4.31 16.74", "C -3.73 4.56 17.70", "C -3.70 5.94 18.35", "C -4.87 6.19 19.31", "C -4.88 7.60 19.89", "C -6.07 7.86 20.82", "C -6.09 9.31 21.31", "C -7.21 9.63 22.27", "F -7.24 10.97 22.56", "F -8.44 9.32 21.75", "F -7.10 8.96 23.45", "H -0.12 2.06 12.80", "H 0.60 1.18 14.17", "H -1.66 0.60 15.04", "H -2.43 1.37 13.64", "H -0.54 2.86 15.56", "H -1.52 3.58 14.27", "H -3.61 2.86 15.50", "H -2.62 2.15 16.77", "H -2.55 5.12 15.98", "H -1.62 4.39 17.28", "H -4.69 4.43 17.17", "H -3.72 3.78 18.49", "H -2.75 6.08 18.90", "H -3.72 6.71 17.55", "H -5.83 6.02 18.77", "H -4.84 5.46 20.13", "H -4.89 8.34 19.06", "H -3.94 7.77 20.45", "H -7.01 7.64 20.28", "H -6.03 7.17 21.68", "H -5.15 9.56 21.83", "H -6.19 10.00 20.46", "H 1.01 -0.72 12.79", "H -4.77 1.60 11.75"]}, "run_times": ["rev-vdW-DF2 relaxation of a molecule in VASP, with the learned potential PET-MAD-S choosing the steps, 2 runs (39 atoms): 361 to 436 s each on 32 vCPUs (AMD EPYC).", "single points of a molecule in VASP, in rev-vdW-DF2, optB88-vdW, BEEF-vdW (39 atoms): 687 s on 32 vCPUs (AMD EPYC).", "single points of a molecule in VASP, in r²SCAN+rVV10 (39 atoms): 349 s on 32 vCPUs (AMD EPYC).", "search over packings with the learned potential PET-MAD-S and D3, 12 runs (81 to 201 atoms): 473 to 2,369 s each on 32 vCPUs (AMD EPYC, Intel Xeon).", "rev-vdW-DF2 relaxation in VASP, with the learned potential PET-MAD-S choosing the steps, 17 runs (63 to 201 atoms): 495 to 3,662 s each on 32 vCPUs (AMD EPYC, Intel Xeon).", "single points in VASP, in rev-vdW-DF2, optB88-vdW, BEEF-vdW, 5 runs (63 to 201 atoms): 504 to 2,506 s each on 32 vCPUs (AMD EPYC, Intel Xeon).", "single points in VASP, in r²SCAN+rVV10, 6 runs (42 to 201 atoms): 689 to 4,214 s each on 32 vCPUs (AMD EPYC, Intel Xeon).", "single points in VASP, in rev-vdW-DF2, with spin, 3 runs (81 to 201 atoms): 524 to 3,012 s each on 32 vCPUs (AMD EPYC, Intel Xeon).", "search over packings with the learned potential PET-MAD-S and D3, 6 runs (51 to 81 atoms): 196 to 924 s each on 16 vCPUs (AMD EPYC, Intel Xeon).", "rev-vdW-DF2 relaxation in VASP, with the learned potential PET-MAD-S choosing the steps, 3 runs (42 atoms): 881 to 1,228 s each on 16 vCPUs (AMD EPYC).", "single points in VASP, in rev-vdW-DF2, optB88-vdW, BEEF-vdW (42 atoms): 928 s on 16 vCPUs (Intel Xeon)."]}